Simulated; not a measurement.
{"formula": "Ti8CuAg3", "space_group": "P4/mmm", "property": "Bader charges", "method": {"name": "r²SCAN, with Bader's analysis of the density", "program": "our DFT code", "known_error": "In our tests on over 100 crystals, our DFT code's and VASP's mean charges of an element differed by 0.01 e in the median, and by about 0.3 e at most, in perchlorates, where our DFT code's match a calculation with all the electrons."}, "notes": ["A Bader charge is not an oxidation state: in a salt it's usually smaller, and in an alloy it also counts how the atoms share the space.", "Our own script averages the atoms' charges, and gives any maximum of the density on a bond between two like atoms of a non-metal or metalloid to those atoms.", "Electrons between the atoms, as in an electride, count as an atom's unless the density has a maximum there."], "caution": "Some of these results are doubtful; see the notes after them.", "structure": {"cell": {"a": 2.934, "c": 23.151}, "sites": [["Ti", "2g", 0, 0, 0.1547], ["Ti", "2g", 0, 0, 0.3311], ["Ti", "2h", 0.5, 0.5, 0.0737], ["Ti", "2h", 0.5, 0.5, 0.4116], ["Cu", "1a", 0, 0, 0], ["Ag", "1b", 0, 0, 0.5], ["Ag", "2h", 0.5, 0.5, 0.2429]], "relaxed_in": "r²SCAN", "starting_structure": "a guess, made by putting other elements into another crystal's structure, and relaxing or resizing it with learned potentials"}, "values": {"mean_charges_e": {"Ti": null, "Cu": -1.2, "Ag": -1.0}, "mean_basin_volumes_Å3": {"Ti": 13.8, "Cu": 18.1, "Ag": 21.9}, "electrons_outside_the_atoms_per_formula_unit": null}, "ground_state": {"method": "r²SCAN", "program": "our DFT code", "energy_above_hull_meV_per_atom": 0, "magnetic_order": "none"}, "notes_on_the_results": {"notes": ["The density has maxima away from the nuclei, whose 1.18 electrons per formula unit belong to no atom.", "Some are so faint that a small change of the density could remove them. Ti has +0.67 e with them and about +0.53 without, so its charge is not settled.", "The basins leave out 3% of the cell, where the density is under 0.001 electrons per bohr³ or belongs to no atom."]}, "run_times": {"this_property": ["Our DFT code, r²SCAN single point with Bader charges (12 atoms, 576 k-points): 85 s on 4 vCPUs (AMD EPYC)."]}}